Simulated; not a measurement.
{"formula": "Fr2MnFe(CN)6", "space_group": "Fm-3m", "property": "magnetic ground state among collinear orders", "method": {"name": "r²SCAN", "program": "dft", "known_error": "On insulators without a U in our tests, it told rightly whether a magnet has a net moment or is an antiferromagnet in 124 of 135, missed measured ordered moments by 0.4 μB on average, and gave an order to 9 of 22 that really have none."}, "notes": ["The moments are spins alone, and a site's is that within a sphere whose radius is about 0.4 of its atom's shortest bond.", "The values with spin–orbit coupling rest on a further run, with no atom moved and the spins started along c. All the others leave it out.", "Nearly all the compounds of Fr from which the hull is built are copies of like elements' compounds, so a missing competing phase is likelier than usual."], "caution": "Some of these results are doubtful; see the notes after them.", "values": {"magnetic_order": "ferromagnetic", "kind_of_order_is_decided_in_this_method": true, "net_moment_μB_per_formula_unit": 5.0, "magnetisation_T": 0.2, "site_moments_μB": {"Mn": 4.23, "Fe": 0.06}, "with_spin_orbit": {"sizes_of_spin_moments_μB": {"Mn": 4.23}, "net_spin_moment_μB_per_formula_unit": 5.0}, "without_it_on_the_same_k_points": {"sizes_of_spin_moments_μB": {"Mn": 4.23}, "net_spin_moment_μB_per_formula_unit": 5.0}, "list_of_orders": [{"order": "parallel spins", "energy_meV_per_magnetic_atom": 0}, {"order": "spins opposed in half of the Mn–Mn pairs at 7.43 Å", "energy_meV_per_magnetic_atom": 0.2}, {"order": "spins opposed in 2/3 of the Mn–Mn pairs at 7.43 Å", "energy_meV_per_magnetic_atom": 0.8}]}, "structure": {"cell": {"a": 10.509}, "sites": [["Fr", "8c", 0.25, 0.25, 0.25], ["Mn", "4a", 0, 0, 0], ["Fe", "4b", 0.5, 0.5, 0.5], ["C", "24e", 0.3212, 0, 0], ["N", "24e", 0.2099, 0, 0]], "relaxed_in": "r²SCAN", "starting_structure": "a guess, made by putting other elements into another crystal's structure, with its cell estimated from like compounds, by learned potentials and a fit to DFT's volumes"}, "ground_state": {"method": "r²SCAN", "program": "dft", "energy_above_hull_meV_per_atom": 0}, "notes_on_the_results": {"notes": ["By their coarse meshes of k-points, the list's energies can be several meV off.", "The spins lie 7.4 Å or more apart and hardly couple, so they would be paramagnetic at all but the lowest temperatures.", "This is the lowest state found from three collinear starts. The list's distances and energies, per Mn, are from rougher runs with fewer k-points, on the structure relaxed from parallel spins. With the full k-points, and relaxed only where that promised a gain, the best other state lies 0.7 meV per Mn higher.", "Without a U, the gap in r²SCAN of a compound with moments on an open d shell can be several times too narrow."]}}